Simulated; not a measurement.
{"material": "F-43m BeSe(110) on Pnma BaCu₂Se₂(001)", "family": "junctions of semiconductors and insulators", "design": {"substrate": "BaCu2Se2", "film": "BeSe", "fit": 1}, "method": "One abrupt interface between two stoichiometric slabs in vacuum, at 0 K, with the film strained to the substrate. Indices are on the axes of each space group's standard setting. Each crystal was relaxed beforehand in r²SCAN+rVV10 in VASP. The learned potential PET-MAD ranked its faces and endings, and with D3 chose the arrangement, and but for magnetic metals and some other magnets set the film's thinning and inner displacements and each slab's far face, which DFT holds as they are. r²SCAN+rVV10 in our DFT code (PAW, 480 eV, dipole correction) relaxed up to 6 Å on each side of the interface, and the same atoms of each slab alone, for up to three pairs of endings. The values are those of the pair with the highest work of separation less the cost of its two cuts, which is the potential's less what the bare slabs gain in DFT. Band edges are those of the unstrained bulk crystals in HSE06, plus any spin–orbit shift from r²SCAN in VASP, lined up by the atoms' potentials in each slab's middle, and followed to the interface along any field there.", "check_against_measurements": {"summary": "The valence offsets were compared with published measurements on 103 pairs, whatever face was measured, and the conduction offsets on 40, many of them derived from measured gaps. They were 0.91 and 0.93 eV off (root mean square). Half of the valence offsets were within 0.38 eV, but 19 missed by over 1 eV, and the worst by 3.9 eV. Sorted afterwards, those with a face that is said to be made neutral by a partly filled plane, or with a warning of a field, did no better than predicting no change, and those with a gap of over 6 eV were about 1.2 eV off. The work and the dipole are unchecked. About a fifth of the library was added after this comparison: most of its magnets, ordered alloys and semimetals, every crystal of over 24 atoms, and those with Pr, Nd or a noble gas.", "properties": {"valence offset": {"bar": "missed, with a mean error in a change of 0.92 eV, against a bar of 0.35 and 1.76 for predicting no change", "least_change_taken_as_resolved": "0.95 eV"}, "conduction offset": {"bar": "missed, with a mean error in a change of 0.70 eV, against a bar of 0.35 and 1.42 for predicting no change", "least_change_taken_as_resolved": "0.95 eV"}}}, "known_limit": "Our DFT code often warns that a k-mesh, which is shifted off Γ, lacks the crystal's symmetry. For 107 bulk crystals with that warning, the HSE06 gaps were within 0.1 eV of VASP's. Its effect on the slabs is untested.", "warnings": ["Nothing tests how far the two crystals would react in time, or whether this interface could be grown. Other faces, endings or oxygen contents can give very different values."], "caution": "Some of these results are doubtful; see the notes after them.", "substrate": {"formula": "BaCu2Se2", "space_group": "Pnma", "lattice_lengths_A": [9.511, 4.175, 10.752], "face": "(001)", "cells_in_the_ending": 1, "outer_planes_before_relaxing": "Cu, CuSe at 0.8 Å, CuSe at 1.6 Å, Cu at 2.4 Å", "on_the_relaxed_bare_face": "each element's outermost atom lies at a depth of 0.0 Å for Se, 0.2 Å for Cu and 2.9 Å for Ba", "hse06_gap_eV": 1.69, "r2scan_rvv10_gap_without_spin_orbit_coupling_eV": 1.0, "spin_orbit_coupling_included": true, "bare_ionisation_energy_eV": 5.47, "bare_electron_affinity_eV": 3.78}, "film": {"formula": "BeSe", "space_group": "F-43m", "lattice_lengths_A": [5.156, 5.156, 5.156], "face": "(110)", "cells_in_the_ending": 1, "outer_planes_before_relaxing": "BeSe, BeSe at 1.8 Å", "on_the_relaxed_bare_face": "each element's outermost atom lies at a depth of 0.0 Å for Se and 0.5 Å for Be", "note": "The lattice lengths are the unstrained crystal's, and the bare levels the strained film's.", "hse06_gap_eV": 3.34, "r2scan_rvv10_gap_without_spin_orbit_coupling_eV": 3.06, "spin_orbit_coupling_included": true, "bare_ionisation_energy_eV": 6.51, "bare_electron_affinity_eV": 3.17}, "fit": "6 cells of BeSe(110) on 3 of BaCu₂Se₂(001), with [001] along [1-10], in 119.1 Å² and 270 atoms; the film is strained by +5.0% and +0.6% in the plane and −0.7% along its normal", "values": {"valence_offset_eV": -1.16, "conduction_offset_eV": 0.49, "work_of_separation_J_per_m2": 0.69, "shortest_distance_across_A": 2.19, "interface_dipole_eV": -0.12, "alignment": "straddling (type I), with the lower conduction edge in BaCu₂Se₂ and the higher valence edge in BaCu₂Se₂"}, "standard_errors": {}, "definitions": {"valence_offset_eV": "The film's valence edge less the substrate's.", "conduction_offset_eV": "The film's conduction edge less the substrate's.", "work_of_separation_J_per_m2": "The energy to part the interface into two relaxed slabs, with the film still strained.", "shortest_distance_across_A": "The shortest distance between an atom of the substrate and one of the film.", "interface_dipole_eV": "How far joining raises the film's levels against the substrate's, from where a common vacuum level puts them."}, "search": ["the learned potential PET-MAD, with D3's dispersion, relaxed 48 placings of 3 pairs of endings, and has a work of separation of 0.69 J/m² for this one", "BaCu₂Se₂ ends, before relaxing and in one cell of its face, in Cu, CuSe at 0.8 Å, CuSe at 1.6 Å, Cu at 2.4 Å", "BeSe ends, before relaxing and in one cell of its face, in BeSe, BeSe at 1.8 Å"], "other_endings": ["in the same DFT with BaCu₂Se₂ ending in CuSe, Cu at 0.8 Å, BaSe at 1.4 Å, which ranks 0.03 J/m² behind: valence offset −1.44 eV, conduction offset +0.21 eV, dipole +0.14 eV and work of separation 0.64 J/m², with a bare ionisation energy of 4.93 eV for BaCu₂Se₂ and Be–Se nearest across (its joined cell's furthest atom, of Cu, moved 2.30 Å; less sure, for a rearranged joined cell and a rearranged bare slab)", "in the same DFT with BaCu₂Se₂ ending in BaSe, BaSe at 1.7 Å, Cu at 2.4 Å, which ranks 0.30 J/m² behind: valence offset −1.83 eV, conduction offset −0.18 eV, dipole +1.43 eV and work of separation 0.41 J/m², with a bare ionisation energy of 3.25 eV for BaCu₂Se₂ and Be–Se nearest across (its joined cell's furthest atom, of Be, moved 0.92 Å)"], "bonding": "shortest distance across 2.19 Å (Be–Se, the film's atom first); contacts within 1.17 times their covalent radii and 0.7 Å of both atoms' shortest: Be–Se 2.5 per nm² at 2.19–2.25 Å, Se–Cu 6.7 per nm² at 2.37–2.84 Å, Be–Cu 1.7 per nm² at 2.39–2.52 Å", "structure": {"cell_A": [[4.175, 9.511, 0.0], [-12.526, 0.0, 0.0], [0.0, 0.0, 57.6]], "symbols": "Se Ba Ba Se Cu Cu Se Se Cu Cu Se Ba Ba Se Cu Cu Se Se Cu Cu Se Ba Ba Se Cu Cu Se Se Cu Cu Se Ba Ba Se Cu Cu Se Se Cu Cu Se Ba Ba Se Cu Cu Se Se Cu Cu Se Ba Ba Se Cu Cu Se Se Cu Cu Se Ba Ba Se Cu Cu Se Se Cu Cu Se Ba Ba Se Cu Cu Se Se Cu Cu Se Ba Ba Se Cu Cu Se Se Cu Cu Se Ba Ba Se Cu Cu Se Se Cu Cu Se Ba Ba Se Cu Cu Se Se Cu Cu Se Ba Ba Se Cu Cu Se Se Cu Cu Se Ba Ba Se Cu Cu Se Se Cu Cu Se Ba Ba Se Cu Cu Se Se Cu Cu Se Ba Ba Se Cu Cu Se Se Cu Cu Be Se Be Se Be Se Be Se Be Se Be Se Be Se Be Se Be Se Be Se Be Se Be Se Be Se Be Se Be Se Be Se Be Se Be Se Be Se Be Se Be Se Be Se Be Se Be Se Be Se Be Se Be Se Be Se Be Se Be Se Be Se Be Se Be Se Be Se Be Se Be Se Be Se Be Se Be Se Be Se Be Se Be Se Be Se Be Se Be Se Be Se Be Se Be Se Be Se Be Se Be Se Be Se Be Se Be Se Be Se Be Se Be Se Be Se Be Se Be Se", "substrate_atoms": 150, "positions_from_the_learned_potential_A": [[-5.22, 9.41, 6.85], [-7.31, 2.26, 7.07], [-7.31, 7.34, 8.34], [-5.22, 4.64, 8.43], [-5.22, 0.48, 9.18], [-7.31, 4.06, 9.84], [-7.31, 1.54, 10.0], [-5.22, 7.98, 10.74], [-5.22, 5.47, 10.78], [-7.3, 8.92, 11.58], [-7.31, 4.96, 12.16], [-5.22, 2.3, 12.24], [-5.22, 7.05, 13.8], [-7.31, 0.21, 13.89], [-7.31, 4.23, 14.51], [-5.22, 0.74, 15.24], [-5.22, 3.24, 15.29], [-7.31, 6.27, 16.13], [-7.31, 8.77, 16.18], [-5.22, 5.28, 16.91], [-5.22, 9.3, 17.53], [-7.31, 2.46, 17.62], [-7.31, 7.21, 19.18], [-5.22, 4.55, 19.26], [-5.22, 0.52, 19.89], [-7.31, 4.02, 20.62], [-7.31, 1.51, 20.67], [-5.22, 8.0, 21.51], [-5.22, 5.49, 21.55], [-7.31, 8.99, 22.28], [-7.31, 4.96, 22.91], [-5.22, 2.3, 22.99], [-5.22, 7.05, 24.56], [-7.31, 0.21, 24.64], [-7.31, 4.23, 25.26], [-5.22, 0.74, 26.0], [-5.22, 3.24, 26.04], [-7.31, 6.27, 26.88], [-7.31, 8.77, 26.93], [-5.22, 5.28, 27.66], [-5.23, 9.3, 28.27], [-7.35, 2.4, 28.21], [-7.25, 7.37, 30.18], [-5.1, 4.85, 30.25], [-5.34, 0.92, 30.48], [-7.2, 4.05, 30.93], [-7.44, 1.73, 31.25], [-4.62, 8.35, 32.2], [-4.34, 5.89, 32.3], [3.93, 9.0, 32.77], [-1.05, 9.41, 6.85], [-3.13, 2.26, 7.07], [-3.13, 7.34, 8.34], [-1.04, 4.64, 8.43], [-1.04, 0.48, 9.18], [-3.13, 4.06, 9.84], [-3.13, 1.54, 10.0], [-1.04, 7.98, 10.74], [-1.04, 5.47, 10.78], [-3.13, 8.92, 11.58], [-3.13, 4.96, 12.16], [-1.04, 2.3, 12.24], [-1.04, 7.05, 13.8], [-3.13, 0.21, 13.89], [-3.13, 4.23, 14.51], [-1.04, 0.74, 15.24], [-1.04, 3.24, 15.29], [-3.13, 6.27, 16.13], [-3.13, 8.77, 16.18], [-1.04, 5.28, 16.91], [-1.04, 9.3, 17.53], [-3.13, 2.46, 17.62], [-3.13, 7.21, 19.18], [-1.04, 4.55, 19.26], [-1.04, 0.52, 19.89], [-3.13, 4.02, 20.62], [-3.13, 1.51, 20.67], [-1.04, 8.0, 21.51], [-1.04, 5.49, 21.55], [-3.13, 8.99, 22.28], [-3.13, 4.96, 22.91], [-1.04, 2.3, 22.99], [-1.04, 7.05, 24.56], [-3.13, 0.21, 24.64], [-3.13, 4.23, 25.26], [-1.04, 0.74, 26.0], [-1.04, 3.24, 26.04], [-3.13, 6.27, 26.88], [-3.13, 8.77, 26.93], [-1.04, 5.28, 27.66], [-1.01, 9.36, 28.26], [-3.13, 2.48, 28.33], [-2.9, 7.36, 29.88], [-1.03, 4.51, 30.01], [-1.19, 0.69, 30.63], [-3.05, 3.95, 31.26], [-3.25, 1.52, 31.41], [-0.8, 7.83, 32.47], [-0.96, 5.35, 32.23], [-6.52, 0.08, 32.63], [3.13, 9.41, 6.85], [-11.48, 2.26, 7.07], [1.04, 7.34, 8.34], [-9.39, 4.64, 8.43], [-9.39, 0.48, 9.18], [1.04, 4.06, 9.84], [-11.48, 1.54, 10.0], [3.13, 7.98, 10.74], [-9.39, 5.47, 10.78], [1.05, 8.92, 11.58], [1.04, 4.96, 12.16], [-9.39, 2.3, 12.24], [-9.39, 7.05, 13.8], [-11.48, 0.21, 13.89], [1.04, 4.23, 14.51], [-9.39, 0.74, 15.24], [-9.39, 3.24, 15.29], [1.04, 6.27, 16.13], [1.04, 8.77, 16.18], [-9.39, 5.28, 16.91], [3.13, 9.3, 17.53], [1.04, 2.46, 17.62], [1.04, 7.21, 19.18], [-9.39, 4.55, 19.26], [-9.39, 0.52, 19.89], [1.04, 4.02, 20.62], [-11.48, 1.51, 20.67], [3.13, 8.0, 21.51], [-9.39, 5.49, 21.55], [1.04, 8.99, 22.28], [1.04, 4.96, 22.91], [-9.39, 2.3, 22.99], [-9.39, 7.05, 24.56], [-11.48, 0.21, 24.64], [1.04, 4.23, 25.26], [-9.39, 0.74, 26.0], [-9.39, 3.24, 26.04], [1.04, 6.27, 26.88], [1.04, 8.77, 26.93], [-9.39, 5.28, 27.66], [3.11, 9.3, 28.31], [1.03, 2.36, 28.36], [1.09, 7.13, 29.89], [-9.45, 4.39, 29.9], [-9.47, 0.6, 30.65], [0.91, 3.69, 31.29], [-11.61, 1.26, 31.57], [2.83, 6.81, 32.54], [-9.36, 4.39, 32.25], [1.4, 8.88, 32.55], [-0.67, 3.4, 50.23], [0.67, 1.73, 50.75], [0.17, 0.58, 48.92], [0.01, 4.96, 48.87], [-0.52, 3.74, 47.05], [0.7, 1.78, 47.07], [0.17, 0.58, 45.26], [0.0, 4.96, 45.26], [-0.52, 3.75, 43.45], [0.7, 1.79, 43.45], [0.17, 0.58, 41.64], [0.0, 4.96, 41.64], [-0.52, 3.75, 39.83], [0.7, 1.79, 39.83], [0.19, 0.58, 38.06], [-0.01, 4.96, 38.01], [-0.51, 3.77, 36.18], [0.75, 1.87, 36.26], [0.14, 0.35, 34.92], [0.07, 4.92, 34.34], [1.42, 8.15, 50.23], [2.76, 6.48, 50.75], [2.26, 5.33, 48.92], [-2.08, 0.2, 48.87], [1.56, 8.5, 47.05], [2.78, 6.53, 47.07], [2.26, 5.33, 45.26], [-2.08, 0.2, 45.26], [1.56, 8.5, 43.45], [2.79, 6.54, 43.45], [2.26, 5.33, 41.64], [-2.08, 0.2, 41.64], [1.56, 8.5, 39.83], [2.79, 6.54, 39.83], [2.25, 5.32, 38.04], [-2.08, 0.21, 38.06], [1.54, 8.47, 36.31], [2.75, 6.56, 36.26], [2.3, 5.5, 34.37], [-2.05, 0.29, 34.62], [-4.15, 4.98, 50.23], [-2.81, 3.31, 50.75], [-3.31, 2.16, 48.92], [-3.47, 6.54, 48.87], [-4.0, 5.33, 47.05], [-2.78, 3.36, 47.07], [-3.31, 2.16, 45.26], [-3.48, 6.54, 45.26], [-4.0, 5.33, 43.45], [-2.78, 3.37, 43.45], [-3.31, 2.16, 41.64], [-3.48, 6.54, 41.64], [-4.0, 5.33, 39.83], [-2.78, 3.37, 39.83], [-3.31, 2.14, 38.06], [-3.47, 6.56, 38.03], [-4.01, 5.29, 36.29], [-2.77, 3.39, 36.25], [-3.47, 1.94, 34.83], [-3.48, 6.37, 34.48], [-6.24, 0.23, 50.23], [-0.72, 8.07, 50.75], [-1.22, 6.92, 48.92], [-5.56, 1.79, 48.87], [-6.09, 0.57, 47.05], [-0.7, 8.12, 47.07], [-1.22, 6.92, 45.26], [-5.56, 1.79, 45.26], [-6.09, 0.58, 43.45], [-0.69, 8.13, 43.45], [-1.22, 6.92, 41.64], [-5.56, 1.79, 41.64], [-6.09, 0.58, 39.83], [-0.69, 8.13, 39.83], [-1.22, 6.93, 38.02], [-5.56, 1.77, 38.02], [-6.1, 0.55, 36.22], [-0.7, 8.11, 36.19], [-1.22, 6.81, 34.41], [-5.59, 1.73, 34.38], [-7.63, 6.57, 50.23], [-6.29, 4.9, 50.75], [-6.78, 3.75, 48.92], [-6.95, 8.13, 48.87], [-7.48, 6.91, 47.05], [-6.26, 4.95, 47.07], [-6.79, 3.75, 45.26], [-6.96, 8.13, 45.26], [-7.48, 6.92, 43.45], [-6.26, 4.96, 43.45], [-6.79, 3.75, 41.64], [-6.96, 8.13, 41.64], [-7.48, 6.92, 39.83], [-6.26, 4.96, 39.83], [-6.79, 3.73, 38.05], [-6.95, 8.14, 38.04], [-7.56, 6.93, 36.27], [-6.25, 4.97, 36.24], [-6.87, 3.47, 34.82], [-7.02, 8.1, 34.51], [-9.72, 1.81, 50.23], [-8.37, 0.14, 50.75], [-4.7, 8.5, 48.92], [-9.04, 3.37, 48.87], [-9.57, 2.16, 47.05], [-8.35, 0.19, 47.07], [-4.7, 8.5, 45.26], [-9.04, 3.37, 45.26], [-9.57, 2.16, 43.45], [-8.35, 0.2, 43.45], [-4.7, 8.5, 41.64], [-9.04, 3.37, 41.64], [-9.57, 2.16, 39.83], [-8.35, 0.2, 39.83], [-4.69, 8.52, 38.0], [-9.03, 3.36, 38.0], [-9.54, 2.15, 36.18], [-8.35, 0.18, 36.11], [-4.77, 8.29, 34.4], [-8.99, 3.46, 34.37]], "relaxed_positions_A": [[-5.22, 9.41, 6.85], [-7.31, 2.26, 7.07], [-7.31, 7.34, 8.34], [-5.22, 4.64, 8.43], [-5.22, 0.48, 9.18], [-7.31, 4.06, 9.84], [-7.31, 1.54, 10.0], [-5.22, 7.98, 10.74], [-5.22, 5.47, 10.78], [-7.3, 8.92, 11.58], [-7.31, 4.96, 12.16], [-5.22, 2.3, 12.24], [-5.22, 7.05, 13.8], [-7.31, 0.21, 13.89], [-7.31, 4.23, 14.51], [-5.22, 0.74, 15.24], [-5.22, 3.24, 15.29], [-7.31, 6.27, 16.13], [-7.31, 8.77, 16.18], [-5.22, 5.28, 16.91], [-5.22, 9.3, 17.53], [-7.31, 2.46, 17.62], [-7.31, 7.21, 19.18], [-5.22, 4.55, 19.26], [-5.22, 0.52, 19.89], [-7.31, 4.02, 20.62], [-7.31, 1.51, 20.67], [-5.22, 8.0, 21.51], [-5.22, 5.49, 21.55], [-7.31, 8.99, 22.28], [-7.31, 4.96, 22.91], [-5.22, 2.3, 22.99], [-5.22, 7.05, 24.56], [-7.31, 0.21, 24.64], [-7.31, 4.23, 25.26], [-5.22, 0.74, 26.0], [-5.22, 3.24, 26.04], [-7.31, 6.27, 26.88], [-7.31, 8.77, 26.93], [-5.22, 5.28, 27.66], [-5.25, 9.33, 28.3], [-7.35, 2.41, 28.2], [-7.25, 7.32, 30.11], [-5.05, 4.85, 30.23], [-5.28, 0.82, 30.5], [-7.16, 4.1, 30.9], [-7.38, 1.78, 31.23], [-4.7, 8.33, 32.18], [-4.24, 5.85, 32.31], [3.99, 8.88, 32.73], [-1.05, 9.41, 6.85], [-3.13, 2.26, 7.07], [-3.13, 7.34, 8.34], [-1.04, 4.64, 8.43], [-1.04, 0.48, 9.18], [-3.13, 4.06, 9.84], [-3.13, 1.54, 10.0], [-1.04, 7.98, 10.74], [-1.04, 5.47, 10.78], [-3.13, 8.92, 11.58], [-3.13, 4.96, 12.16], [-1.04, 2.3, 12.24], [-1.04, 7.05, 13.8], [-3.13, 0.21, 13.89], [-3.13, 4.23, 14.51], [-1.04, 0.74, 15.24], [-1.04, 3.24, 15.29], [-3.13, 6.27, 16.13], [-3.13, 8.77, 16.18], [-1.04, 5.28, 16.91], [-1.04, 9.3, 17.53], [-3.13, 2.46, 17.62], [-3.13, 7.21, 19.18], [-1.04, 4.55, 19.26], [-1.04, 0.52, 19.89], [-3.13, 4.02, 20.62], [-3.13, 1.51, 20.67], [-1.04, 8.0, 21.51], [-1.04, 5.49, 21.55], [-3.13, 8.99, 22.28], [-3.13, 4.96, 22.91], [-1.04, 2.3, 22.99], [-1.04, 7.05, 24.56], [-3.13, 0.21, 24.64], [-3.13, 4.23, 25.26], [-1.04, 0.74, 26.0], [-1.04, 3.24, 26.04], [-3.13, 6.27, 26.88], [-3.13, 8.77, 26.93], [-1.04, 5.28, 27.66], [-0.99, 9.35, 28.26], [-3.13, 2.47, 28.36], [-2.93, 7.39, 29.85], [-1.02, 4.54, 30.05], [-1.23, 0.59, 30.69], [-3.03, 3.91, 31.31], [-3.25, 1.53, 31.47], [-0.79, 7.89, 32.48], [-1.36, 5.55, 32.24], [-6.55, 0.08, 32.6], [3.13, 9.41, 6.85], [-11.48, 2.26, 7.07], [1.04, 7.34, 8.34], [-9.39, 4.64, 8.43], [-9.39, 0.48, 9.18], [1.04, 4.06, 9.84], [-11.48, 1.54, 10.0], [3.13, 7.98, 10.74], [-9.39, 5.47, 10.78], [1.05, 8.92, 11.58], [1.04, 4.96, 12.16], [-9.39, 2.3, 12.24], [-9.39, 7.05, 13.8], [-11.48, 0.21, 13.89], [1.04, 4.23, 14.51], [-9.39, 0.74, 15.24], [-9.39, 3.24, 15.29], [1.04, 6.27, 16.13], [1.04, 8.77, 16.18], [-9.39, 5.28, 16.91], [3.13, 9.3, 17.53], [1.04, 2.46, 17.62], [1.04, 7.21, 19.18], [-9.39, 4.55, 19.26], [-9.39, 0.52, 19.89], [1.04, 4.02, 20.62], [-11.48, 1.51, 20.67], [3.13, 8.0, 21.51], [-9.39, 5.49, 21.55], [1.04, 8.99, 22.28], [1.04, 4.96, 22.91], [-9.39, 2.3, 22.99], [-9.39, 7.05, 24.56], [-11.48, 0.21, 24.64], [1.04, 4.23, 25.26], [-9.39, 0.74, 26.0], [-9.39, 3.24, 26.04], [1.04, 6.27, 26.88], [1.04, 8.77, 26.93], [-9.39, 5.28, 27.66], [3.13, 9.32, 28.33], [1.06, 2.48, 28.53], [1.1, 7.07, 29.92], [-9.3, 4.51, 29.92], [-9.5, 0.72, 30.78], [0.11, 3.53, 32.23], [-11.69, 1.33, 31.71], [2.88, 6.76, 32.48], [-9.55, 3.03, 31.89], [1.52, 8.81, 32.52], [-0.69, 3.39, 50.23], [0.66, 1.72, 50.75], [0.16, 0.57, 48.92], [-0.01, 4.95, 48.87], [-0.54, 3.74, 47.05], [0.68, 1.77, 47.07], [0.15, 0.57, 45.26], [-0.01, 4.95, 45.26], [-0.54, 3.74, 43.45], [0.68, 1.78, 43.45], [0.15, 0.57, 41.64], [-0.01, 4.95, 41.64], [-0.54, 3.74, 39.83], [0.68, 1.78, 39.83], [0.17, 0.57, 38.05], [-0.03, 4.95, 38.0], [-0.52, 3.77, 36.15], [0.74, 1.87, 36.25], [0.09, 0.39, 34.88], [0.07, 4.89, 34.28], [1.4, 8.15, 50.23], [2.74, 6.48, 50.75], [2.24, 5.33, 48.92], [-2.1, 0.2, 48.87], [1.55, 8.49, 47.05], [2.77, 6.53, 47.07], [2.24, 5.33, 45.26], [-2.1, 0.2, 45.26], [1.55, 8.5, 43.45], [2.77, 6.54, 43.45], [2.24, 5.33, 41.64], [-2.1, 0.2, 41.64], [1.55, 8.5, 39.83], [2.77, 6.54, 39.83], [2.23, 5.31, 38.02], [-2.09, 0.2, 38.07], [1.52, 8.47, 36.31], [2.73, 6.54, 36.24], [2.36, 5.52, 34.28], [-2.09, 0.28, 34.63], [-4.17, 4.98, 50.23], [-2.82, 3.31, 50.75], [-3.32, 2.16, 48.92], [-3.49, 6.54, 48.87], [-4.02, 5.32, 47.05], [-2.8, 3.36, 47.07], [-3.33, 2.16, 45.26], [-3.49, 6.54, 45.26], [-4.02, 5.33, 43.45], [-2.8, 3.37, 43.45], [-3.33, 2.16, 41.64], [-3.49, 6.54, 41.64], [-4.02, 5.33, 39.83], [-2.8, 3.37, 39.83], [-3.32, 2.14, 38.05], [-3.51, 6.55, 38.02], [-4.03, 5.27, 36.26], [-2.78, 3.38, 36.23], [-3.48, 1.96, 34.75], [-3.46, 6.39, 34.48], [-6.25, 0.22, 50.23], [-0.74, 8.06, 50.75], [-1.24, 6.91, 48.92], [-5.58, 1.78, 48.87], [-6.11, 0.57, 47.05], [-0.71, 8.11, 47.07], [-1.24, 6.91, 45.26], [-5.58, 1.78, 45.26], [-6.11, 0.57, 43.45], [-0.71, 8.12, 43.45], [-1.24, 6.91, 41.64], [-5.58, 1.78, 41.64], [-6.11, 0.57, 39.83], [-0.71, 8.12, 39.83], [-1.25, 6.91, 38.02], [-5.58, 1.77, 38.03], [-6.12, 0.55, 36.21], [-0.72, 8.1, 36.2], [-1.22, 6.85, 34.39], [-5.63, 1.73, 34.38], [-7.65, 6.57, 50.23], [-6.3, 4.89, 50.75], [-6.8, 3.74, 48.92], [-6.97, 8.12, 48.87], [-7.5, 6.91, 47.05], [-6.28, 4.94, 47.07], [-6.8, 3.74, 45.26], [-6.97, 8.12, 45.26], [-7.5, 6.91, 43.45], [-6.28, 4.95, 43.45], [-6.8, 3.74, 41.64], [-6.97, 8.12, 41.64], [-7.5, 6.91, 39.83], [-6.28, 4.95, 39.83], [-6.81, 3.73, 38.04], [-6.97, 8.13, 38.05], [-7.59, 6.92, 36.28], [-6.29, 4.95, 36.22], [-6.93, 3.46, 34.77], [-7.04, 8.14, 34.56], [-9.73, 1.81, 50.23], [-8.39, 0.14, 50.75], [-4.71, 8.5, 48.92], [-9.06, 3.37, 48.87], [-9.59, 2.15, 47.05], [-8.37, 0.19, 47.07], [-4.72, 8.5, 45.26], [-9.06, 3.37, 45.26], [-9.59, 2.16, 43.45], [-8.36, 0.2, 43.45], [-4.72, 8.5, 41.64], [-9.06, 3.37, 41.64], [-9.59, 2.16, 39.83], [-8.36, 0.2, 39.83], [-4.72, 8.52, 37.98], [-9.05, 3.36, 37.99], [-9.54, 2.19, 36.1], [-8.37, 0.19, 36.1], [-4.81, 8.31, 34.37], [-9.06, 3.48, 34.25]], "largest_force_eV_per_A": 0.064}, "notes_on_the_results": {"warnings": ["The joined cell has rearranged, moving an atom of Cu in BaCu₂Se₂ by 2.5 Å, and another search could end elsewhere.", "The crystals have begun to react or mix, and the values include that. These atoms have lost at least half of their shortest bonds to their own crystal, and are bonded to the other: 1 Se of BaCu₂Se₂ (from Cu to Be)."]}, "run_times": ["structure search with the learned potential PET-MAD and D3 (270 atoms): 724 s on 16 vCPUs (Intel Xeon).", "r²SCAN+rVV10 potentials and edges of a bulk crystal in our DFT code, 2 runs (2 to 20 atoms): 5 to 10 s each on 16 vCPUs (AMD EPYC, Intel Xeon).", "HSE06 band edges of a bulk crystal in our DFT code (20 atoms): 23 s on 60 vCPUs (AMD EPYC).", "HSE06 band edges of a bulk crystal in our DFT code (2 atoms): 9 s on 16 vCPUs (AMD EPYC).", "r²SCAN+rVV10 relaxation of a slab in our DFT code, 7 runs (120 to 270 atoms): 113 to 2,187 s each on 16 vCPUs (Intel Xeon).", "r²SCAN+rVV10 single point of a slab in our DFT code, 7 runs (120 to 270 atoms): 52 to 782 s each on 16 vCPUs (Intel Xeon)."]}